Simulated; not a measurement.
{"series": "O replaced by 2 X (5.1 per nm², or 7/2 for each (1×1) cell of the unreconstructed face), on a rearranged form of bare β-Ga₂O₃(010)", "what_changes": "the halogen X", "about": "These values are gathered from the members' own records, and the series may have further members that aren't given here. A pair of members is compared in the methods that have both. The methods disagree on it if two put it in opposite orders, each by more than any stated margin, and it's otherwise too close to tell if one is within that margin. Signs are counted likewise. A percentage is null where the mean size is within the margin. Agreement between methods doesn't show that they're right.", "quantities": [{"quantity": "the mean energy of O(surface) + 2 HX(g) → 2 X(surface) + H₂O(g), in eV", "methods_and_checks": ["r²SCAN+rVV10, on the lowest structures that a search on learned potentials and DFT's relaxations found. A mean or a change counts from the starting surface. RPBE, rev-vdW-DF2 and HSE06 are single points on the r²SCAN+rVV10 structures and lattice, and of those only rev-vdW-DF2 has dispersion. The cell keeps the untreated lattice, so a modified layer can be strained. Energies have no zero-point, thermal or spin–orbit terms, and none is a barrier. These values haven't been checked against measurements. The starting surface is a rearranged form, which a search with nothing added found below the surface as it was first made."], "members": [{"member": "F", "note": "Back bonds broken in the cell, besides those of the atoms that were exchanged: 15. Added atoms that lie beneath a neighbour: 0. Atoms other than H, N, O, S and halogens that lie over 1.2 Å from the starting places that they best match: 10 Ga (up to 5.1 Å). With so many moved, another matching of the atoms could give far fewer broken and new bonds. New bonds among the surface's own atoms: 18 Ga–O. These changes count from the rearranged start. Of the back bonds of the surface as it was first made it breaks fewer (8), so some may only undo that rearrangement.", "r²SCAN+rVV10": -2.33, "RPBE": -1.32, "rev-vdW-DF2": -1.83, "HSE06": -1.92}, {"member": "Cl", "note": "Back bonds broken in the cell, besides those of the atoms that were exchanged: 4. Added atoms that lie beneath a neighbour: 0. Atoms other than H, N, O, S and halogens that lie over 1.2 Å from the starting places that they best match: 3 Ga (up to 4.7 Å). New bonds among the surface's own atoms: 3 Ga–O.", "r²SCAN+rVV10": -1.96, "RPBE": -1.13, "rev-vdW-DF2": -1.73, "HSE06": -1.65}, {"member": "Br", "note": "Back bonds broken in the cell, besides those of the atoms that were exchanged: 6. Added atoms that lie beneath a neighbour: 2. Atoms other than H, N, O, S and halogens that lie over 1.2 Å from the starting places that they best match: 5 Ga (up to 4.8 Å; 1 lifted by over 1.5 Å, and at most 2.5). New bonds among the surface's own atoms: 5 Ga–O. These changes count from the rearranged start. Of the back bonds of the surface as it was first made it breaks fewer (5), so some may only undo that rearrangement.", "r²SCAN+rVV10": -2.04, "RPBE": -1.21, "rev-vdW-DF2": -1.83, "HSE06": -1.72}], "agreement": {"margin": 0.03, "all methods": {"on_each_member's_sign": {"agree": 3, "disagree": 0}, "on_each_pair's_order": {"agree": 2, "disagree": 0, "too_close_to_tell": 1}}, "RPBE against r²SCAN+rVV10": {"on_each_member's_sign": {"agree": 3, "disagree": 0}, "on_each_pair's_order": {"agree": 3, "disagree": 0}, "mean_difference": 0.89, "mean_absolute_difference_as_percent_of_the_mean_size": 42.2, "mean_absolute_difference_in_changes_between_members_as_percent_of_their_mean_size": 48.6}, "rev-vdW-DF2 against r²SCAN+rVV10": {"on_each_member's_sign": {"agree": 3, "disagree": 0}, "on_each_pair's_order": {"agree": 2, "disagree": 0, "too_close_to_tell": 1}, "mean_difference": 0.313, "mean_absolute_difference_as_percent_of_the_mean_size": 14.8, "mean_absolute_difference_in_changes_between_members_as_percent_of_their_mean_size": 78.4}, "HSE06 against r²SCAN+rVV10": {"on_each_member's_sign": {"agree": 3, "disagree": 0}, "on_each_pair's_order": {"agree": 3, "disagree": 0}, "mean_difference": 0.347, "mean_absolute_difference_as_percent_of_the_mean_size": 16.4, "mean_absolute_difference_in_changes_between_members_as_percent_of_their_mean_size": 27.0}}}, {"quantity": "the rise of the vacuum level over the slab's inside, in eV", "methods_and_checks": ["r²SCAN+rVV10, on the lowest structures that a search on learned potentials and DFT's relaxations found. A mean or a change counts from the starting surface. RPBE, rev-vdW-DF2 and HSE06 are single points on the r²SCAN+rVV10 structures and lattice, and of those only rev-vdW-DF2 has dispersion. The cell keeps the untreated lattice, so a modified layer can be strained. Energies have no zero-point, thermal or spin–orbit terms, and none is a barrier. These values haven't been checked against measurements. The starting surface is a rearranged form, which a search with nothing added found below the surface as it was first made. A rebuilt layer's shift of levels depends on the structure that its search ended in, which all the methods share. In 76 such layers a second search moved it by a mean 22% (0.24 eV) in r²SCAN+rVV10, and by up to 2 eV, with a change of sign. It moved 78 plain overlayers' shifts by a mean 4%, and seven of those by 0.05 to 0.5 eV."], "members": [{"member": "F", "r²SCAN+rVV10": 0.11, "RPBE": 0.11, "rev-vdW-DF2": 0.12, "HSE06": 0.14}, {"member": "Cl", "r²SCAN+rVV10": 0.22, "RPBE": 0.26, "rev-vdW-DF2": 0.15, "HSE06": 0.24}, {"member": "Br", "r²SCAN+rVV10": 0.07, "RPBE": 0.1, "rev-vdW-DF2": -0.02, "HSE06": 0.08}], "agreement": {"margin": 0.03, "all methods": {"on_each_member's_sign": {"agree": 2, "disagree": 0, "too_close_to_tell": 1}, "on_each_pair's_order": {"agree": 1, "disagree": 0, "too_close_to_tell": 2}}, "RPBE against r²SCAN+rVV10": {"on_each_member's_sign": {"agree": 3, "disagree": 0}, "on_each_pair's_order": {"agree": 2, "disagree": 0, "too_close_to_tell": 1}, "mean_difference": 0.0233, "mean_absolute_difference_as_percent_of_the_mean_size": 17.5, "mean_absolute_difference_in_changes_between_members_as_percent_of_their_mean_size": 26.7}, "rev-vdW-DF2 against r²SCAN+rVV10": {"on_each_member's_sign": {"agree": 2, "disagree": 0, "too_close_to_tell": 1}, "on_each_pair's_order": {"agree": 2, "disagree": 0, "too_close_to_tell": 1}, "mean_difference": -0.05, "mean_absolute_difference_as_percent_of_the_mean_size": 42.5, "mean_absolute_difference_in_changes_between_members_as_percent_of_their_mean_size": 66.7}, "HSE06 against r²SCAN+rVV10": {"on_each_member's_sign": {"agree": 3, "disagree": 0}, "on_each_pair's_order": {"agree": 3, "disagree": 0}, "mean_difference": 0.02, "mean_absolute_difference_as_percent_of_the_mean_size": 15.0, "mean_absolute_difference_in_changes_between_members_as_percent_of_their_mean_size": 13.3}}}, {"quantity": "the energy to take off GaX₃(g), in eV", "methods_and_checks": ["r²SCAN+rVV10. Each value is one local removal from the lowest structure that a search found, with ligands from within 5 Å. What stays behind was only relaxed, so a value is an upper bound, and can jump by several eV between members with the atom that was within reach and how well its hole heals. All the methods share those structures, so their agreement doesn't make such a jump a trend in etching. None has been checked against a measurement. RPBE, rev-vdW-DF2 and HSE06 are single points on the r²SCAN+rVV10 structures and lattice, and of those only rev-vdW-DF2 has dispersion. The cell keeps the untreated lattice, so a modified layer can be strained. Energies have no zero-point, thermal or spin–orbit terms, and none is a barrier."], "members": [{"member": "F", "note": "Bonds cut: 2 Ga–O and 5 Ga–F. It had 3 of its 3 ligands already.", "r²SCAN+rVV10": 5.07, "RPBE": 1.98, "rev-vdW-DF2": 3.89, "HSE06": 3.69}, {"member": "Cl", "note": "Bonds cut: 1 Ga–O and 3 Ga–Cl. It had 3 of its 3 ligands, but by the net change it left 1 of those behind, and took 1 from other atoms.", "r²SCAN+rVV10": 2.29, "RPBE": 0.2, "rev-vdW-DF2": 1.88, "HSE06": 1.19}, {"member": "Br", "note": "Bonds cut: 1 Ga–Br. It had 3 of its 3 ligands already.", "r²SCAN+rVV10": 0.85, "RPBE": -0.54, "rev-vdW-DF2": 0.64, "HSE06": 0.05}], "agreement": {"margin": 0.03, "all methods": {"on_each_member's_sign": {"agree": 2, "disagree": 1}, "on_each_pair's_order": {"agree": 3, "disagree": 0}}, "RPBE against r²SCAN+rVV10": {"on_each_member's_sign": {"agree": 2, "disagree": 1}, "on_each_pair's_order": {"agree": 3, "disagree": 0}, "mean_difference": -2.19, "mean_absolute_difference_as_percent_of_the_mean_size": 80.0, "mean_absolute_difference_in_changes_between_members_as_percent_of_their_mean_size": 40.3}, "rev-vdW-DF2 against r²SCAN+rVV10": {"on_each_member's_sign": {"agree": 3, "disagree": 0}, "on_each_pair's_order": {"agree": 3, "disagree": 0}, "mean_difference": -0.6, "mean_absolute_difference_as_percent_of_the_mean_size": 21.9, "mean_absolute_difference_in_changes_between_members_as_percent_of_their_mean_size": 23.0}, "HSE06 against r²SCAN+rVV10": {"on_each_member's_sign": {"agree": 3, "disagree": 0}, "on_each_pair's_order": {"agree": 3, "disagree": 0}, "mean_difference": -1.09, "mean_absolute_difference_as_percent_of_the_mean_size": 40.0, "mean_absolute_difference_in_changes_between_members_as_percent_of_their_mean_size": 13.7}}}]}